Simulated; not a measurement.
{"property": "local vibrational modes of a defect", "host": "polar orthorhombic HfO₂", "formula": "HfO2", "defect": "N on a site of O paired with Si on a site of Hf", "symbol": "N_O–Si_Hf", "charge": "+1", "space_group_of_the_host": "Pca2_1", "series": ["Local modes of N on a site of O paired with another defect, in polar orthorhombic HfO₂", "Local modes of N_O–Si_Hf in polar orthorhombic HfO₂, by charge", "Local modes of N_O–Si_Hf(+1) across hosts"], "method": "Every value is calculated by DFT, and not measured, in the plane-wave PAW program VASP 6.6.1, and is in the meta-GGA r²SCAN unless it's under another method's name. The cell has 96 sites, on the lattice of r²SCAN in our DFT code, with one mean-value k-point, a cutoff of 500 eV and the PAW files Hf_sv_GW, N_GW_new, O_GW_new and Si. Its charge has a uniform background, and its forces no correction for that. Each run began with a rough one in PBEsol, from neutral atoms, whose mismatch in charge can set off a BRMIX warning there. The form and spin that it starts from were the lowest at this charge in HSE06, in a search of many sites, shapes and spins in our DFT code, on an earlier build, in which this charge is stable for some Fermi levels. That leaves out states whose carrier spreads into the host's bands. Such a search misses a lower form in about 4% of cases. r²SCAN relaxed that start, and moved each light atom (Si#2 and N#1) by ±0.02 Å along three axes. The other force constants began as the perfect supercell's in r²SCAN, with guessed springs for new bonds. Those that a local mode needs were then calculated, by further moves along it, until at least 95% of it lay along calculated moves. That analysis is by our own code. To compare methods, the screened hybrid HSE06 and the GGAs PBEsol and RPBE were each set to relax the defect in that cell, and to move it there along the highest of those modes, up to three (only the highest of a degenerate set), allowing for a small change in their shape. All keep that one lattice. Each method's own would change its values. There is no dispersion term, spin–orbit coupling, temperature or zero-point expansion of the lattice.", "lab_check": "For modes of heavier atoms, r²SCAN passed a check against 45 measured lines in semiconductors, with none in an oxide. It found no mode for one. Its harmonic values of the rest were 2.0% off on average and 9% at worst, and its changes between defects in one host were 8% off, with the right sign in 269 of the 270 that were over 3%. HSE06 was about 2% off, and PBEsol and RPBE 3 to 4% too low. Over both H and heavier atoms, 45 isotope shifts were 4.6% off. Most of the measured lines were read in abstracts, reviews and tables, and no mode in a gap of the host's bands was among them.", "known_error": "In 95 defects in oxides, nitrides and other crystals with wide gaps, a cell of about twice this size changed local modes by 0.5% on average and 2.6% at most, but for one that relaxed otherwise. A 2×2×2 k-mesh changed those of about 120 defects by 0.2% on average and 3% at most. Harder PAW files at 950 eV changed 115 defects' modes by 0.5% on average and 7% at most. Moving every atom changed three defects' by at most 0.2%. A mode near a band's edge can count as local in one cell and not in another, and one can be missed if it's weakly localised, above all in a gap, or if it lies mostly on a displaced neighbour. Under 1,000 cm⁻¹ HSE06's values, which come from its forces, are now and then rough. ", "definitions": "A local mode here lies outside the perfect crystal's phonon bands (over 1% above their top, or in a gap and 2.5% clear of them), and has at least 30% of its kinetic energy on the light atoms and their neighbours. The defect's other atoms may have modes of their own, which are given apart, and only where they were calculated and lie over 2% above the bands. The point group is that of the atoms within about 3 Å of the defect, to 0.05 Å. Modes that it makes degenerate are given as one, at their mean, since the cell's shape and its k-points can split them, and can lower the point group too. Wavenumbers are harmonic unless they're called anharmonic, and are for each element's commonest isotope. Whether a mode shows in infrared absorption or Raman scattering isn't calculated. A light atom's force constants and own wavenumbers are with every other atom held, along its three principal axes, and aren't lines of a spectrum. Its quartiles are those of the wavenumbers among which its kinetic energy along that axis is shared once all atoms move. Inside the host's bands these are rough, since they rest mostly on the perfect crystal's force constants, and are no sharp lines. A small v is a vacancy.", "notes": ["In the search this charge was stable over less than 0.15 eV of Fermi levels in HSE06, so it may not occur in equilibrium."], "structure_in_r²SCAN": {"shape": "One N lies between the sites, with 1 O at 1.55 Å, 1 Si at 1.73 Å and 1 Hf at 2.45 Å. One Si lies 0.73 Å from a 7-fold site of Hf, with 3 O at 1.66 to 1.71 Å and 1 N at 1.73 Å. A 3-fold site of O is empty, 1.10 Å from the N and 2.36 Å from the Si. Those two atoms are 1.73 Å apart.", "point_group": "C1", "atoms_Å": {"N#1": "0.000 0.000 0.000", "Si#2": "-0.011 1.032 1.383", "O#3": "1.541 -0.014 -0.124", "O#4": "0.455 0.118 2.692", "O#5": "-1.328 1.930 1.865", "O#6": "1.163 2.206 1.780", "Hf#7": "-0.290 -1.525 -1.897"}, "largest_force_left_eV/Å": 0.009}, "electrons_in_r²SCAN": {"net_spin_μB": 0, "least_gap_within_one_spin_at_the_k_point_eV": 3.46, "energies_of_other_net_spins_above_it_unrelaxed_eV": {"2 μB": 2.92}}, "top_of_the_host's_phonon_bands_in_r²SCAN": "786 cm⁻¹, from the force constants of a perfect cell of 144 sites. Those lack the long-range field of the longest longitudinal optical waves, which may lie higher, or in a gap. Without that field a gap among the optical bands can also close, and a mode in it then isn't listed.", "local_modes": [{"r²SCAN_wavenumber_cm⁻¹": 921, "degeneracy": 1, "lies": "17% above the host's phonon bands", "motion": "It's shared by N#1 and Si#2.", "shares_of_its_kinetic_energy": {"N#1": 0.41, "Si#2": 0.38, "O#5": 0.1, "O#6": 0.04, "O#4": 0.02}, "moves_for_a_longest_of_1": {"N#1": "0.12 -0.56 -0.82", "Si#2": "-0.04 0.42 0.53", "O#3": "-0.16 0.06 0.06", "O#4": "-0.03 0.14 -0.15", "O#5": "0.34 -0.25 -0.15", "O#6": "-0.19 -0.21 -0.03"}, "changes_of_bonds_with_those_moves": {"Si#2–O#4": -0.38, "Si#2–O#5": -0.86, "Si#2–O#6": -0.67, "N#1–Si#2": 1.67, "N#1–O#3": -0.36, "N#1–Hf#7": -0.96}, "isotopes_in_r²SCAN": [{"change": "³⁰Si in place of ²⁸Si at Si#2", "wavenumber_cm⁻¹": 910, "shift_cm⁻¹": -11.5}, {"change": "¹⁵N in place of ¹⁴N at N#1", "wavenumber_cm⁻¹": 910, "shift_cm⁻¹": -11.7}, {"change": "¹⁸O in place of ¹⁶O at O#5", "wavenumber_cm⁻¹": 918, "shift_cm⁻¹": -3.8}], "by_method_cm⁻¹": {"r²SCAN": 921, "HSE06": 933, "PBEsol": 897, "RPBE": 918}, "methods'_range_as_%_of_their_mean": 3.9}, {"r²SCAN_wavenumber_cm⁻¹": 870, "degeneracy": 1, "lies": "11% above the host's phonon bands", "motion": "It mainly stretches O#4–Si#2.", "shares_of_its_kinetic_energy": {"O#4": 0.56, "Si#2": 0.23, "O#6": 0.08, "O#5": 0.04}, "moves_for_a_longest_of_1": {"N#1": "-0.05 -0.10 -0.13", "Si#2": "-0.31 0.30 -0.22", "O#3": "0.05 -0.01 0.00", "O#4": "0.09 -0.72 0.69", "O#5": "0.21 -0.16 -0.07", "O#6": "0.25 0.27 -0.05"}, "changes_of_bonds_with_those_moves": {"Si#2–O#4": 1.38, "Si#2–O#5": -0.61, "Si#2–O#6": 0.4, "N#1–Si#2": 0.17, "N#1–Hf#7": -0.17}, "isotopes_in_r²SCAN": [{"change": "³⁰Si in place of ²⁸Si at Si#2", "wavenumber_cm⁻¹": 864, "shift_cm⁻¹": -6.1}, {"change": "¹⁸O in place of ¹⁶O at O#4", "wavenumber_cm⁻¹": 848, "shift_cm⁻¹": -22.3}], "by_method_cm⁻¹": {"r²SCAN": 870, "HSE06": 879, "PBEsol": 838, "RPBE": 843}, "methods'_range_as_%_of_their_mean": 4.8}, {"r²SCAN_wavenumber_cm⁻¹": 829, "degeneracy": 1, "lies": "5% above the host's phonon bands, but so near them that the longest longitudinal optical waves, which the cell lacks, may reach it", "shares_of_its_kinetic_energy": {"O#5": 0.44, "N#1": 0.18, "Si#2": 0.11, "O#4": 0.09, "O#6": 0.05, "O#3": 0.02}, "moves_for_a_longest_of_1": {"N#1": "0.18 -0.36 -0.57", "Si#2": "0.37 -0.05 0.08", "O#3": "-0.23 0.04 0.03", "O#4": "-0.06 -0.36 0.26", "O#5": "-0.86 0.48 0.20", "O#6": "0.23 0.25 -0.07"}, "changes_of_bonds_with_those_moves": {"Si#2–O#4": 0.2, "Si#2–O#5": 1.29, "N#1–Si#2": 0.7, "N#1–O#3": -0.46, "N#1–Hf#7": -0.64}, "isotopes_in_r²SCAN": [{"change": "³⁰Si in place of ²⁸Si at Si#2", "wavenumber_cm⁻¹": 825, "shift_cm⁻¹": -3.2}, {"change": "¹⁵N in place of ¹⁴N at N#1", "wavenumber_cm⁻¹": 823, "shift_cm⁻¹": -5.7}, {"change": "¹⁸O in place of ¹⁶O at O#5", "wavenumber_cm⁻¹": 809, "shift_cm⁻¹": -19.8}], "by_method_cm⁻¹": {"r²SCAN": 829, "HSE06": 839, "PBEsol": 801, "RPBE": 812}, "methods'_range_as_%_of_their_mean": 4.7}], "light_atoms_in_r²SCAN": [{"atom": "Si#2", "neighbours_Å": {"O#4": 1.663, "O#5": 1.666, "O#6": 1.707, "N#1": 1.725}, "principal_axes": [{"axis": "-0.06 0.67 0.74", "force_constant_eV/Å²": 44.5, "own_wavenumber_cm⁻¹": 658, "quartiles_cm⁻¹": [340, 510, 920]}, {"axis": "0.79 -0.42 0.45", "force_constant_eV/Å²": 36.8, "own_wavenumber_cm⁻¹": 598, "quartiles_cm⁻¹": [350, 500, 830]}, {"axis": "0.61 0.61 -0.51", "force_constant_eV/Å²": 25.1, "own_wavenumber_cm⁻¹": 494, "quartiles_cm⁻¹": [260, 370, 670]}]}, {"atom": "N#1", "neighbours_Å": {"O#3": 1.546, "Si#2": 1.725, "Hf#7": 2.452}, "principal_axes": [{"axis": "0.10 -0.54 -0.83", "force_constant_eV/Å²": 29.6, "own_wavenumber_cm⁻¹": 758, "quartiles_cm⁻¹": [500, 830, 920]}, {"axis": "-1.00 -0.06 -0.08", "force_constant_eV/Å²": 15.1, "own_wavenumber_cm⁻¹": 542, "quartiles_cm⁻¹": [240, 440, 750]}, {"axis": "0.01 -0.84 0.55", "force_constant_eV/Å²": 5.32, "own_wavenumber_cm⁻¹": 321, "quartiles_cm⁻¹": [220, 300, 390]}]}], "bonds_by_method_Å": {"mean from Si#2 to O#4, O#5 and O#6": {"r²SCAN": 1.679, "HSE06": 1.675, "PBEsol": 1.693, "RPBE": 1.693}, "N#1–O#3": {"r²SCAN": 1.546, "HSE06": 1.511, "PBEsol": 1.523, "RPBE": 1.556}}, "host_crystal": {"primitive_cell_Å": ["0.0000 5.0301 0.0000", "0.0000 0.0000 5.0588", "5.2461 0.0000 0.0000"], "supercell_matrices": {"96 sites": [[0, 0, 2], [1, 2, 0], [-2, 0, 1]]}}, "run_times": ["r²SCAN relaxation, force constants and local modes, in VASP, in the small cell (96 atoms): 5,851 s on 32 vCPUs (Intel Xeon).", "HSE06 relaxation and displacements, in VASP, in the small cell (96 atoms): 9,259 s on 32 vCPUs (Intel Xeon).", "PBEsol relaxation and displacements, in VASP, in the small cell (96 atoms): 1,291 s on 16 vCPUs (AMD EPYC).", "RPBE relaxation and displacements, in VASP, in the small cell (96 atoms): 2,248 s on 16 vCPUs (AMD EPYC).", "r²SCAN single point at another spin, in VASP, in the small cell (96 atoms): 153 s on 32 vCPUs (AMD EPYC)."]}